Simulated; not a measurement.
{"formula": "Ba3YInS6", "space_group": "R-3c", "property": "Bader charges", "method": {"name": "r²SCAN+rVV10, with Bader's analysis of the density", "program": "our DFT code", "known_error": "In our tests on over 100 crystals, our DFT code's and VASP's mean charges of an element differed by 0.01 e in the median, and by about 0.3 e at most, in perchlorates, where our DFT code's match a calculation with all the electrons."}, "notes": ["A Bader charge is not an oxidation state: in a salt it's usually smaller, and in an alloy it also counts how the atoms share the space.", "Our own script averages the atoms' charges, and gives any maximum of the density on a bond between two like atoms of a non-metal or metalloid to those atoms.", "The remaining notes are on the crystal's structure and ground state.", "The gap in r²SCAN+rVV10 is typically 20 to 30% too narrow, by our tests."], "structure": {"cell": {"a": 12.099, "c": 13.781}, "sites": [["Ba", "18e", 0.3812, 0, 0.25], ["Y", "6a", 0, 0, 0.25], ["In", "6b", 0, 0, 0], ["S", "36f", 0.0277, 0.1836, 0.3826]], "relaxed_in": "r²SCAN+rVV10", "starting_structure": "a guess, made by putting other elements into another crystal's structure, and relaxing or resizing it with learned potentials"}, "values": {"mean_charges_e": {"Ba": 1.49, "Y": 2.01, "In": 1.39, "S": -1.31}, "mean_basin_volumes_Å3": {"Ba": 26.3, "Y": 15.3, "In": 14.5, "S": 30.4}}, "ground_state": {"method": "r²SCAN+rVV10", "program": "our DFT code", "energy_above_hull_meV_per_atom": 0, "magnetic_order": "none"}, "run_times": {"this_property": ["Our DFT code, r²SCAN+rVV10 single point with Bader charges (22 atoms, 80 k-points): 17 s on 16 vCPUs (AMD EPYC)."]}}